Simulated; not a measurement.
{"title": "Ordered monolayers of R–COOH (R = octadecyl) on bare Nb(110)", "method": "Plane-wave PAW DFT in VASP 6.6.1, at 0 K with no vibrations. rev-vdW-DF2 relaxed the structures, and r²SCAN+rVV10, optB88-vdW and BEEF-vdW are single points on those. The three vdW-DFs use VASP's recommended PAW datasets at 500 eV, and r²SCAN+rVV10 harder ones at 600 eV. The single points have real-space projectors, a dipole correction and on a metal a finer mesh of k-points than the relaxations. Smearing is Gaussian, of 0.15 eV on a metal and otherwise 0.03, and energies are extrapolated to none. At each density, rigid molecules with extended chains were packed from random starts, the learned potential PET-MAD-S with D3 relaxed and varied the best of those, and DFT relaxed the lowest few. The free molecule is the lowest of up to four conformers, with its chain extended. A second search on the potential began from the lowest arrangements of the heads and their protons that it had found with ethyl tails.", "known_errors": "This kind of calculation missed our marks against measured monolayers, each of which was compared at its measured density, or else at the one with the lowest energy per molecule. For 33 layers the change of work function was off by 0.5 to 0.6 eV (69 to 87%, by the functional), mostly too negative, which is about as poor as guessing one value. Only 8 of those were measured from a clean face, and there rev-vdW-DF2 was off by 0.4 eV (56%). The tilts of 22 were off by 23° (109%), mostly too large. The thicknesses of 13 were off by 18%, and the densities of 18 by 19%, both mostly too small. The energies are unchecked. A second, harder search of 55 random layers found a packing over 0.1 eV lower for 3 of them, by up to 0.3 eV (16%). It moved their changes of work function, which depend strongly on the packing, by about 0.14 eV (12%) on average, and by up to 1.6 eV. Finer k-points moved 16 layers' energies by at most 0.02 eV (0.3% on average). The layer is a perfect crystal with at most three molecules in its cell, on a flat face. So small a cell can space the heads unevenly, which overstates a layer's crowding. A real layer has disordered chains, domains and pinholes, and may rebuild the face, as thiolates do on Cu, Ag and Au by binding adatoms. The search started from the stated form of the head, with acidic protons free to move, so another form may be lower. No barrier to forming the layer, or to its falling apart, was calculated. The energies leave out the entropy that a gas loses on binding, and any solvent, so they don't by themselves say which density forms. ", "face": {"name": "bare Nb(110)", "made": "The slab was cut from the bulk crystal, with 4 atomic layers. The lowest 2 are held at the bulk's places. It keeps the lattice constants of r²SCAN+rVV10, and was relaxed again in each layer's own cell."}, "molecule": {"formula": "C₁₉H₃₈O₂", "smiles": "OC(=O)CCCCCCCCCCCCCCCCCC", "R": "octadecyl"}, "equation": "R–COOH → RCOO* + ½ H₂", "notation": "* marks what is on the face, and a negative energy is downhill from the clean face and the gas. A tilt is from the face's normal, and the thickness runs from the clean face's highest atom to each molecule's highest, both other than H, and is averaged over the cell's molecules. The change of work function is that of the vacuum level over the face, against that under the slab.", "layers": [{"molecules_per_nm²": 5.21, "area_per_molecule_Å²": 19.2, "molecules_in_the_cell": 2, "k_points": "5×9", "energy_of_the_equation_per_molecule_eV": {"rev-vdW-DF2": -4.38, "r²SCAN+rVV10": -4.71, "optB88-vdW": -5.06, "BEEF-vdW": -3.27}, "energy_per_area_in_rev-vdW-DF2_eV_per_nm²": -22.8, "change_of_work_function_eV": {"rev-vdW-DF2": -1.14, "r²SCAN+rVV10": -1.25, "optB88-vdW": -1.07, "BEEF-vdW": -0.98}, "work_function_of_the_clean_slab_eV": {"rev-vdW-DF2": 4.68, "r²SCAN+rVV10": 4.68, "optB88-vdW": 4.71, "BEEF-vdW": 4.68}, "tilt_of_each_tail_degrees": [31, 32], "thickness_Å": 22.0, "gauche_bonds_within_the_cell's_tails": 0, "each_molecule's_bonds_to_the_face_Å": ["O–Nb 2.11, O–Nb 2.15, O–Nb 2.22, O–Nb 2.26, C–Nb 2.32, C–Nb 2.42, O–Nb 2.48, C–Nb 2.81", "O–Nb 2.12, O–Nb 2.18, O–Nb 2.20, O–Nb 2.20, O–Nb 2.23, C–Nb 2.39, C–Nb 2.40, C–Nb 2.67, O–Nb 2.79"], "packings_relaxed_with_the_potential": 236, "DFT's_other_packings_above_it_eV_per_molecule": [0.02, 0.07, 0.18], "notes_on_the_results": {"doubts": ["A carboxylate has bent over, and binds through its carbon too, with two single C–O bonds. Its dipole is unlike the upright form's."]}}, {"molecules_per_nm²": 4.34, "area_per_molecule_Å²": 23.0, "molecules_in_the_cell": 1, "k_points": "8×10", "energy_of_the_equation_per_molecule_eV": {"rev-vdW-DF2": -4.57, "r²SCAN+rVV10": -4.84, "optB88-vdW": -5.21, "BEEF-vdW": -3.88}, "energy_per_area_in_rev-vdW-DF2_eV_per_nm²": -19.9, "change_of_work_function_eV": {"rev-vdW-DF2": -1.24, "r²SCAN+rVV10": -1.37, "optB88-vdW": -1.16, "BEEF-vdW": -1.08}, "work_function_of_the_clean_slab_eV": {"rev-vdW-DF2": 4.68, "r²SCAN+rVV10": 4.67, "optB88-vdW": 4.71, "BEEF-vdW": 4.68}, "tilt_of_each_tail_degrees": [37], "thickness_Å": 20.1, "gauche_bonds_within_the_cell's_tails": 0, "each_molecule's_bonds_to_the_face_Å": ["O–Nb 2.13, O–Nb 2.16, O–Nb 2.20, O–Nb 2.25, O–Nb 2.31, C–Nb 2.38, C–Nb 2.43, C–Nb 2.70, O–Nb 2.77"], "packings_relaxed_with_the_potential": 234, "DFT's_other_packings_above_it_eV_per_molecule": [0.0, 0.11], "notes_on_the_results": {"doubts": ["A carboxylate has bent over, and binds through its carbon too, with two single C–O bonds. Its dipole is unlike the upright form's."]}}, {"molecules_per_nm²": 3.72, "area_per_molecule_Å²": 26.9, "molecules_in_the_cell": 2, "k_points": "4×8", "energy_of_the_equation_per_molecule_eV": {"rev-vdW-DF2": -4.74, "r²SCAN+rVV10": -5.06, "optB88-vdW": -5.39, "BEEF-vdW": -3.89}, "energy_per_area_in_rev-vdW-DF2_eV_per_nm²": -17.7, "change_of_work_function_eV": {"rev-vdW-DF2": -1.03, "r²SCAN+rVV10": -1.17, "optB88-vdW": -0.97, "BEEF-vdW": -0.9}, "work_function_of_the_clean_slab_eV": {"rev-vdW-DF2": 4.68, "r²SCAN+rVV10": 4.67, "optB88-vdW": 4.7, "BEEF-vdW": 4.67}, "tilt_of_each_tail_degrees": [49, 50], "thickness_Å": 17.0, "gauche_bonds_within_the_cell's_tails": 0, "each_molecule's_bonds_to_the_face_Å": ["O–Nb 2.14, O–Nb 2.15, O–Nb 2.19, O–Nb 2.24, C–Nb 2.37, O–Nb 2.39, C–Nb 2.44, C–Nb 2.75", "O–Nb 2.11, O–Nb 2.21, O–Nb 2.23, O–Nb 2.24, O–Nb 2.28, C–Nb 2.35, C–Nb 2.39, C–Nb 2.71"], "packings_relaxed_with_the_potential": 237, "DFT's_other_packings_above_it_eV_per_molecule": [0.0, 0.02, 0.18], "notes_on_the_results": {"doubts": ["A carboxylate has bent over, and binds through its carbon too, with two single C–O bonds. Its dipole is unlike the upright form's."]}}], "between_the_densities": {"molecules_per_nm²_with_the_lowest_energy_per_molecule": {"rev-vdW-DF2": 3.72, "r²SCAN+rVV10": 3.72, "optB88-vdW": 3.72, "BEEF-vdW": 3.72}, "one_density_is_within_0.05_eV_of_the_lowest_in_every_method": true, "energy_of_each_added_molecule_eV": {"from 3.72 to 4.34 per nm²": {"rev-vdW-DF2": -3.5, "r²SCAN+rVV10": -3.6, "optB88-vdW": -4.1, "BEEF-vdW": -3.8}, "from 4.34 to 5.21 per nm²": {"rev-vdW-DF2": -3.4, "r²SCAN+rVV10": -4.1, "optB88-vdW": -4.3, "BEEF-vdW": -0.2}}, "note": "An added molecule's energy is a small difference between two layers, which magnifies their errors several times."}, "structure_of_one_layer": {"molecules_per_nm²": 4.34, "cell_Å": [[0.951, 5.379, 0.0], [-3.804, 2.69, 0.0], [0.0, 0.0, 54.0]], "atoms_Å": ["Nb -2.85 4.03 1.00 held", "Nb -1.90 5.38 3.33 held", "Nb -1.93 1.32 5.64", "Nb -1.00 2.60 7.91", "Nb 0.00 4.03 1.00 held", "Nb 0.00 0.00 3.33 held", "Nb -2.87 4.01 5.67", "Nb -1.90 5.32 7.97", "Nb -1.90 1.34 1.00 held", "Nb -0.95 2.69 3.33 held", "Nb -0.01 4.01 5.66", "Nb -0.03 -0.13 8.04", "O 0.44 2.20 9.46", "C 0.68 3.57 9.78", "O -0.51 4.29 9.41", "C 1.07 3.70 11.23", "C 1.49 5.09 11.71", "C 1.97 5.03 13.16", "C 2.40 6.37 13.75", "C 2.91 6.25 15.19", "C 3.35 7.58 15.80", "C 3.86 7.45 17.23", "C 4.30 8.78 17.84", "C 4.83 8.65 19.27", "C 5.27 9.99 19.88", "C 5.80 9.85 21.31", "C 6.24 11.18 21.92", "C 6.77 11.05 23.35", "C 7.21 12.38 23.96", "C 7.75 12.25 25.39", "C 8.19 13.57 26.00", "C 8.70 13.44 27.44", "C 9.14 14.77 28.05", "H 1.90 2.99 11.38", "H 0.22 3.33 11.85", "H 0.65 5.81 11.61", "H 2.30 5.48 11.06", "H 2.81 4.31 13.23", "H 1.17 4.60 13.79", "H 3.20 6.81 13.12", "H 1.55 7.08 13.72", "H 3.76 5.53 15.22", "H 2.12 5.80 15.82", "H 2.50 8.30 15.77", "H 4.14 8.03 15.16", "H 3.08 7.00 17.87", "H 4.71 6.74 17.26", "H 5.09 9.24 17.20", "H 3.45 9.49 17.82", "H 4.04 8.20 19.91", "H 5.68 7.94 19.29", "H 4.42 10.70 19.87", "H 6.05 10.44 19.24", "H 5.02 9.40 21.95", "H 6.65 9.14 21.32", "H 5.39 11.90 21.90", "H 7.03 11.64 21.28", "H 5.99 10.60 23.99", "H 7.62 10.34 23.36", "H 6.36 13.09 23.95", "H 7.99 12.84 23.32", "H 6.96 11.79 26.02", "H 8.59 11.53 25.40", "H 8.98 14.03 25.38", "H 7.34 14.29 25.98", "H 7.90 12.98 28.07", "H 9.54 12.72 27.46", "H 9.51 14.64 29.08", "H 8.30 15.49 28.08", "H 9.94 15.23 27.46"]}, "run_times": ["rev-vdW-DF2 relaxation of a molecule in VASP, with the learned potential PET-MAD-S choosing the steps, 2 runs (59 atoms): 527 to 528 s each on 32 vCPUs (AMD EPYC).", "single points of a molecule in VASP, in rev-vdW-DF2, optB88-vdW, BEEF-vdW (59 atoms): 360 s on 32 vCPUs (Intel Xeon).", "single points of a molecule in VASP, in r²SCAN+rVV10 (59 atoms): 431 s on 32 vCPUs (AMD EPYC).", "rev-vdW-DF2 relaxation of a molecule in VASP, with the learned potential PET-MAD-S choosing the steps (2 atoms): 160 s on 8 vCPUs (AMD EPYC).", "single points of a molecule in VASP, in rev-vdW-DF2, optB88-vdW, BEEF-vdW (2 atoms): 206 s on 8 vCPUs (AMD EPYC).", "single points of a molecule in VASP, in r²SCAN+rVV10 (2 atoms): 183 s on 8 vCPUs (AMD EPYC).", "search over packings with the learned potential PET-MAD-S and D3, 12 runs (40 to 144 atoms): 236 to 1,473 s each on 32 vCPUs (AMD EPYC, Intel Xeon).", "rev-vdW-DF2 relaxation in VASP, with the learned potential PET-MAD-S choosing the steps, 13 runs (70 to 144 atoms): 1,501 to 9,344 s each on 32 vCPUs (AMD EPYC, Intel Xeon).", "rev-vdW-DF2 relaxation in VASP, with the learned potential PET-MAD-S choosing the steps, 8 runs (12 to 28 atoms): 904 to 3,583 s each on 16 vCPUs (AMD EPYC, Intel Xeon).", "single points in VASP, in rev-vdW-DF2, optB88-vdW, BEEF-vdW, 4 runs (70 to 144 atoms): 4,134 to 6,678 s each on 32 vCPUs (AMD EPYC, Intel Xeon).", "single points in VASP, in r²SCAN+rVV10, 6 runs (12 to 144 atoms): 3,152 to 14,357 s each on 32 vCPUs (AMD EPYC, Intel Xeon).", "single points in VASP, in rev-vdW-DF2, with spin, 3 runs (70 to 144 atoms): 947 to 2,699 s each on 32 vCPUs (AMD EPYC, Intel Xeon).", "single points in VASP, in rev-vdW-DF2, optB88-vdW, BEEF-vdW, 4 runs (12 to 28 atoms): 2,745 to 9,392 s each on 16 vCPUs (AMD EPYC, Intel Xeon).", "search over packings with the learned potential PET-MAD-S and D3, 6 runs (22 to 70 atoms): 132 to 843 s each on 16 vCPUs (AMD EPYC, Intel Xeon)."]}